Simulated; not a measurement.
{"property": "binding of a point defect to a dislocation", "host": "Ir", "host_structure": "fcc", "dislocation": "1/2⟨110⟩ 60° dislocation", "burgers_vector": "1/2⟨110⟩, 2.71 Å long", "line": "⟨110⟩", "glide_plane": "{111}", "defect": "interstitial N", "series": ["Interstitials at the 1/2⟨110⟩ 60° dislocation in Ir, by defect", "Interstitial N at the dislocations of Ir, by dislocation", "Interstitial N at the 1/2⟨110⟩ 60° dislocation in fcc elements, by host"], "definition": "The defect's energy in the perfect crystal less that at its best place found at the core, each over the same cell without it, so that a positive value means attraction. The defect is defined by the atoms added and removed, and may take any shape.", "cell": "A periodic cell of 630 atoms, 8.1 Å long along the line, has two straight dislocations of opposite sign. Each lies 24 Å from the nearest other, and the cell was strained to cancel its mean normal stresses across the line, which leaves shear stresses of up to 2.5 GPa. Like dislocations repeat every 41 Å on a glide plane, which makes a split or spread core narrower than a lone one. One dislocation takes the defect.", "method": "Plane-wave PAW DFT in our DFT code, at 0 K, with no vibrations or spin–orbit coupling. Every run has a cutoff of 330 eV (the middle of its fade, and below the program's default for many elements), with our DFT code's larger frozen core for Ir, and Gaussian smearing of 0.25 eV. PBEsol relaxed the structures, at its own lattice. The values in r²SCAN and RPBE are single points on those, scaled to each one's own volume. Each supercell's energy follows our DFT code's search for lower electronic states, magnetic ones included. The reference is a perfect supercell of 243 atoms with the same length along the line. Forces are under 0.02 eV/Å, with the atoms over 11 Å across the line from the defect held, on a 1×1×2 k-mesh that is shifted by a quarter step. Half-shifted meshes of 2×2×8 and 3×3×8 in the two cells, run from the same moments with no new search, change PBEsol's binding by +0.02 eV, which is added to each method's value. They also decide between places within 0.08 eV.", "search": "At the core the learned potential PET-MAD made 72 relaxations, from unlike hollows and other places and from random leaps. DFT relaxed 3 structures: the lowest of those. The perfect crystal was searched likewise, with 1 in DFT.", "known_errors": "This kind of calculation narrowly missed its check against measurements. r²SCAN gave 9 of 13 bindings within a factor of 1.5 (median error 18%), while H in Al, N in Fe, O in Ta and Ag in Al were 36 to 70% too weak. Differences between like cases had 13 of 16 signs right, but a median error of 53%, where 50% was allowed. That covers only the hosts Al, Fe, Ni, Cu, Ag, Ta and W. In a test with embedded-atom potentials, this cell bound a vacancy 15% more strongly in Al and 26% more strongly in Cu than a cell over twice as wide. In 5 DFT repeats, a line at least half as long again changed the binding by 0.015 eV (3%) on average. In 11 random cases, a search twice as wide and from another seed changed none by over 0.03 eV (3%). On nine bindings in Al, Cu, Mo and W, eight of them in smaller cells, r²SCAN in VASP differed by 0.012 eV (2%) on average, and by at most 0.035 eV (9%). On 27 in Al, Nb and Ta it differed by 0.029 eV (4%) on average, and most for Fe, whose moments differed too: by 0.12 eV (14%) in Ta, and by 0.23 eV in Nb, where our DFT code found no binding. In 58 tests of r²SCAN, PBEsol and RPBE on small cells, these settings gave forces within 0.5% of those at 600 eV with the default cores.", "binding_energy_eV": {"PBEsol": 1.76, "r²SCAN": 1.72, "RPBE": 1.59}, "agreement": "All find attraction. They span 0.17 eV, or 10% of their mean size.", "by_place": {"about": "PBEsol's binding at each unlike place that it relaxed, on the relaxations' mesh, plus the finer meshes' change of the best place's binding. So the other rows can be 0.1 eV off.", "columns": ["x from the core's middle (Å)", "y", "the clean site's volume (% over the crystal's)", "nearest atoms", "binding (eV)"], "rows": [[-4.4, 1.7, 5.3, "4 Ir at 1.94–1.96 Å", 1.76], [-5.0, 0.9, 2.5, "4 Ir at 1.92–1.97 Å", 1.59], [-5.7, 3.0, 4.4, "4 Ir at 1.90–1.93 Å", 1.3]]}, "structures_in_PBEsol": {"about": "Of the main states. Atoms are given in Å from the guest, with z along the line, and at the core y normal to {111}. The crystal's nearest neighbours are 2.71 Å apart. An interstitial's clean site is the six nearest atoms of the clean cell. A Löwdin charge depends on its basis, and suits only a comparison of the two places.", "clean_core": {"atoms_unlike_the_crystal's_by_common_neighbour_analysis_in_2.71_ang_of_line": {"hcp": 7, "other": 3}}, "at_the_core": {"ang_from_the_core's_middle": 4.7, "side": "away from the extra half-plane (stretched)", "clean_site's_Voronoi_volume_percent_over_the_crystal's": 5.3, "nearest_atoms": "4 Ir at 1.94–1.96 Å", "host_atoms_that_moved_over_0.3_bonds": 0, "Lowdin_charge_e": -0.59, "moment_added_to_the_cell_muB": 0.0, "atoms": ["N 0.00 0.00 0.00", "Ir 0.17 1.92 0.14", "Ir 1.24 -0.47 1.41", "Ir -1.89 -0.45 0.00", "Ir 1.25 -0.52 -1.42", "Ir 0.87 -2.77 -0.09", "Ir 0.14 1.71 -2.59", "Ir -1.70 -0.38 -2.70", "Ir -1.69 -0.38 2.73", "Ir -2.33 1.87 -1.27", "Ir -1.36 -2.66 1.29", "Ir -1.36 -2.65 -1.42", "Ir -2.33 1.87 1.45", "Ir 0.13 1.73 2.84", "Ir 2.70 1.74 -1.18", "Ir 2.74 1.75 1.54", "Ir 3.68 -0.42 0.05", "Ir 0.85 -2.74 2.63", "Ir 0.85 -2.75 -2.81"]}, "in_the_perfect_crystal": {"nearest_atoms": "4 Ir at 1.89 Å", "host_atoms_that_moved_over_0.3_bonds": 0, "Lowdin_charge_e": -0.59, "moment_added_to_the_cell_muB": 0.0, "atoms": ["N 0.00 0.00 0.00", "Ir 0.02 1.89 0.00", "Ir -1.77 -0.65 0.00", "Ir 0.93 -0.66 1.51", "Ir 0.93 -0.66 -1.52", "Ir -2.33 1.65 1.36", "Ir -2.33 1.65 -1.36", "Ir 0.03 1.65 2.71", "Ir -1.55 -0.58 2.71", "Ir 0.03 1.65 -2.71", "Ir -1.55 -0.58 -2.71", "Ir 2.38 1.65 1.35", "Ir 2.38 1.65 -1.36", "Ir -0.76 -2.80 -1.36", "Ir -0.76 -2.80 1.36", "Ir 3.18 -0.58 0.00", "Ir 1.60 -2.81 0.00"]}}, "run_times": ["PBEsol relaxation of the host alone in the dipole's cell, with a search for lower electronic states, in our DFT code (630 atoms): 256 s on one H200.", "a search of a defect's sites and shapes, with the learned potential PET-MAD, 2 runs (243 to 630 atoms): 269 to 386 s each on 16 vCPUs (AMD EPYC, Intel Xeon).", "PBEsol relaxation of the defect in the dipole's cell, with a search for lower electronic states, in our DFT code, 3 runs (631 atoms): 216 to 237 s each on one H200.", "PBEsol single point of the host alone in the dipole's cell, on a finer mesh, in our DFT code, 2 runs (630 atoms): 245 to 369 s each on one H200.", "PBEsol single point of the defect in the dipole's cell, on a finer mesh, in our DFT code, which lacked memory, which ended unfinished: 874 s on 32 vCPUs (Intel Xeon).", "PBEsol single point of the defect in the dipole's cell, on a finer mesh, in our DFT code (631 atoms): 248 s on one H200.", "r²SCAN single point of the defect in the dipole's cell, with a search for lower electronic states, in our DFT code (631 atoms): 300 s on one H100.", "r²SCAN single point of the host alone in the dipole's cell, with a search for lower electronic states, in our DFT code (630 atoms): 294 s on one H200.", "RPBE single point of the defect in the dipole's cell, with a search for lower electronic states, in our DFT code (631 atoms): 179 s on one H100.", "RPBE single point of the host alone in the dipole's cell, with a search for lower electronic states, in our DFT code (630 atoms): 198 s on one H200.", "PBEsol relaxation of the host alone in the perfect supercell, with a search for lower electronic states, in our DFT code (243 atoms): 751 s on 16 vCPUs (AMD EPYC).", "PBEsol relaxation of the defect in the perfect supercell, with a search for lower electronic states, in our DFT code (244 atoms): 780 s on 16 vCPUs (AMD EPYC).", "PBEsol single point of the host alone in the perfect supercell, on a finer mesh, in our DFT code (243 atoms): 41 s on one H200.", "PBEsol single point of the defect in the perfect supercell, on a finer mesh, in our DFT code (244 atoms): 38 s on one H200.", "r²SCAN single point of the defect in the perfect supercell, with a search for lower electronic states, in our DFT code (244 atoms): 1,336 s on 16 vCPUs (AMD EPYC).", "r²SCAN single point of the host alone in the perfect supercell, with a search for lower electronic states, in our DFT code (243 atoms): 1,219 s on 16 vCPUs (AMD EPYC).", "RPBE single point of the defect in the perfect supercell, with a search for lower electronic states, in our DFT code (244 atoms): 705 s on 16 vCPUs (AMD EPYC).", "RPBE single point of the host alone in the perfect supercell, with a search for lower electronic states, in our DFT code (243 atoms): 890 s on 16 vCPUs (AMD EPYC)."]}